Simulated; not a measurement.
{"formula": "Ba4Re2O9(BO3)", "space_group": "Cm", "property": "effective masses", "method": {"name": "r²SCAN without spin–orbit coupling or phonons, as the bare bands' conductivity masses, averaged over each edge's carriers at 300 K", "program": "The DFT code and BoltzTraP2 26.3.1", "known_error": "We have no test on magnets or on bands as narrow as its holes', whose masses depend strongly on the functional, and whose real carriers often hop as small polarons."}, "notes": ["A carrier's mass is the harmonic mean over directions.", "The distance to the next band is the least at one k-point, among the states within 0.1 eV of the edge.", "The masses are averaged over magnetic domains.", "Spin–orbit coupling on its heavy atoms can change the masses markedly.", "The moments are held in their order, which a real crystal may have lost at 300 K. Another order, even of nearly the same energy, can halve or double a heavy mass.", "Values are capped at 50 mₑ. A heavier mass is only rough, and the interpolation's noise can make it far too light.", "The remaining notes are on the crystal's structure and ground state.", "The magnetic orders were compared without spin–orbit coupling, which is strong on Re, and can change which is lowest.", "r²SCAN can choose the wrong magnetic order, or give one to a crystal that really has none."], "caution": "Some of these results are doubtful; see the notes after them.", "values": {"electron_mass_mₑ": 2.8, "electron_masses_by_direction_mₑ": {"along b": 1.4, "at 2° from a": 3.0, "at 2° from the normal to the ab plane": 36}, "electron_density_of_states_mass_mₑ": 3.2, "effective_density_of_conduction_states_at_300_K_per_cm3": 1.5e+20, "distance_to_the_next_conduction_band_of_its_spin_eV": 0.2, "hole_mass_mₑ": 22, "hole_masses_by_direction_mₑ": {"along b": 9.2, "along a": 43, "normal to the ab plane": "over 50"}, "hole_density_of_states_mass_mₑ": 11, "effective_density_of_valence_states_at_300_K_per_cm3": 9.4e+20, "distance_to_the_next_valence_band_of_its_spin_eV": 1.95}, "structure": {"cell": {"a": 10.413, "b": 5.721, "c": 9.966, "beta": 112.6}, "sites": [["Ba", "2a", 0, 0, 0], ["Ba", "2a", 0.1837, 0, 0.4861], ["Ba", "2a", 0.428, 0, 0.2567], ["Ba", "2a", 0.6223, 0, 0.7536], ["Re", "2a", 0.7196, 0, 0.1483], ["Re", "2a", 0.8945, 0, 0.6073], ["B", "2a", 0.3802, 0, 0.8341], ["O", "2a", 0.055, 0, 0.7608], ["O", "2a", 0.4675, 0, 0.979], ["O", "2a", 0.7058, 0, 0.5316], ["O", "2a", 0.8987, 0, 0.257], ["O", "4b", 0.1494, 0.2748, 0.2353], ["O", "4b", 0.2234, 0.2765, 0.0196], ["O", "4b", 0.3417, 0.2089, 0.7557], ["O", "4b", 0.4303, 0.2527, 0.5122]], "relaxed_in": "r²SCAN", "starting_structure": "a guess, made by putting other elements into another crystal's structure, and relaxing or resizing it with learned potentials"}, "ground_state": {"method": "r²SCAN", "program": "dft", "energy_above_hull_meV_per_atom": 0, "magnetic_order": "antiferromagnetic"}, "notes_on_the_results": {"notes": ["Holes: 9.25 mₑ along b, 42.7 along a and 230 normal to the ab plane, with a harmonic mean of 22.1. Their density-of-states mass, with all bands and valleys, is 11.2 mₑ. At the edge's own wavevector, the next band of its spin lies 2.12 eV lower. Among the states within 0.1 eV of the edge, that vertical distance falls to about 1.95 eV.", "The gap of these bands, 0.53 eV, is well under HSE06's, 1.63, but HSE06 can overstate the gaps of such compounds, so either may be the nearer.", "The real crystal may be a metal, without these band edges.", "The magnetic cell is twice as large as the crystal's primitive cell. That folds the bands, so the next band can be the same one, brought from another wavevector.", "The remaining notes are on the crystal's structure and ground state.", "Without a U, the gap in r²SCAN of a compound with moments on an open d shell can be several times too narrow."]}, "run_times": {"this_property": ["r²SCAN single point with band energies, 5 runs (38 atoms, 96 k-points, spin-polarised): from 2.6 min (bands at 50 k-points) to 14 min (bands at 320 k-points) on 16 vCPUs (Intel Xeon), summing to 41 min.", "BoltzTraP2, band interpolation and Boltzmann transport (38 atoms, 10 bands, 582 irreducible k-points): 10 s on 4 vCPUs (AMD EPYC).", "Together these used 11 vCPU-hours."]}}